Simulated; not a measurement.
{"property": "local vibrational modes of a defect", "host": "β-Ga₂O₃", "formula": "Ga2O3", "defect": "F on a site of O", "symbol": "F_O", "charge": "+1", "space_group_of_the_host": "C2/m", "series": ["Local modes of an atom on a site of O in β-Ga₂O₃", "Local modes of F_O in β-Ga₂O₃, by charge", "Local modes of F_O(+1) across hosts"], "method": "Every value is calculated by DFT, and not measured, in the plane-wave PAW program VASP 6.6.1, and is in the meta-GGA r²SCAN unless it's under another method's name. The cell has 80 sites, on the lattice of r²SCAN in our DFT code, with one mean-value k-point, a cutoff of 500 eV and the PAW files F_GW_new, Ga_d_GW and O_GW_new. Its charge has a uniform background, and its forces no correction for that. Each run began with a rough one in PBEsol, from neutral atoms, whose mismatch in charge can set off a BRMIX warning there. The form and spin that it starts from were the lowest at this charge in HSE06, in a search of many sites, shapes and spins in our DFT code, on an earlier build, in which this charge is stable for some Fermi levels. That leaves out states whose carrier spreads into the host's bands. Such a search misses a lower form in about 4% of cases. r²SCAN relaxed that start, and moved the light atom (F#1) by ±0.02 Å along three axes. The other force constants began as the perfect supercell's in r²SCAN, with guessed springs for new bonds. Those that a local mode needs were then calculated, by further moves along it, until at least 95% of it lay along calculated moves. That analysis is by our own code. To compare methods, the screened hybrid HSE06 and the GGAs PBEsol and RPBE were each set to relax the defect in that cell, and to move one light atom there along its stiffest axis. All keep that one lattice. Each method's own would change its values. There is no dispersion term, spin–orbit coupling, temperature or zero-point expansion of the lattice.", "lab_check": "For modes of heavier atoms, r²SCAN passed a check against 45 measured lines in semiconductors, with none in an oxide. It found no mode for one. Its harmonic values of the rest were 2.0% off on average and 9% at worst, and its changes between defects in one host were 8% off, with the right sign in 269 of the 270 that were over 3%. HSE06 was about 2% off, and PBEsol and RPBE 3 to 4% too low. Over both H and heavier atoms, 45 isotope shifts were 4.6% off. Most of the measured lines were read in abstracts, reviews and tables, and no mode in a gap of the host's bands was among them.", "known_error": "In 95 defects in oxides, nitrides and other crystals with wide gaps, a cell of about twice this size changed local modes by 0.5% on average and 2.6% at most, but for one that relaxed otherwise. A 2×2×2 k-mesh changed those of about 120 defects by 0.2% on average and 3% at most. Harder PAW files at 950 eV changed 115 defects' modes by 0.5% on average and 7% at most. Moving every atom changed three defects' by at most 0.2%. A mode near a band's edge can count as local in one cell and not in another, and one can be missed if it's weakly localised, above all in a gap, or if it lies mostly on a displaced neighbour. Under 1,000 cm⁻¹ HSE06's values, which come from its forces, are now and then rough. ", "definitions": "A local mode here lies outside the perfect crystal's phonon bands (over 1% above their top, or in a gap and 2.5% clear of them), and has at least 30% of its kinetic energy on the light atoms and their neighbours. The defect's other atoms may have modes of their own, which are given apart, and only where they were calculated and lie over 2% above the bands. The point group is that of the atoms within about 3 Å of the defect, to 0.05 Å. Modes that it makes degenerate are given as one, at their mean, since the cell's shape and its k-points can split them, and can lower the point group too. Wavenumbers are harmonic unless they're called anharmonic, and are for each element's commonest isotope. Whether a mode shows in infrared absorption or Raman scattering isn't calculated. A light atom's force constants and own wavenumbers are with every other atom held, along its three principal axes, and aren't lines of a spectrum. Its quartiles are those of the wavenumbers among which its kinetic energy along that axis is shared once all atoms move. Inside the host's bands these are rough, since they rest mostly on the perfect crystal's force constants, and are no sharp lines. A small v is a vacancy.", "structure_in_r²SCAN": {"shape": "One F lies on a 3-fold site of O, with 3 Ga at 1.93 to 2.17 Å.", "point_group": "Cs", "atoms_Å": {"F#1": "0.000 0.000 0.000", "Ga#2": "-0.544 -0.001 -1.855", "Ga#3": "-0.398 -1.623 1.387", "Ga#4": "-0.400 1.622 1.388"}, "largest_force_left_eV/Å": 0.004}, "electrons_in_r²SCAN": {"net_spin_μB": 0, "least_gap_within_one_spin_at_the_k_point_eV": 3.92, "energies_of_other_net_spins_above_it_unrelaxed_eV": {"2 μB": 3.9}}, "top_of_the_host's_phonon_bands_in_r²SCAN": "809 cm⁻¹, from the force constants of a perfect cell of 170 sites. Those lack the long-range field of the longest longitudinal optical waves, which may lie higher, or in a gap. Without that field a gap among the optical bands can also close, and a mode in it then isn't listed.", "local_modes": "In r²SCAN none was found about F#1, whose motion is shared among the host's own modes, or only weakly localised.", "light_atoms_in_r²SCAN": [{"atom": "F#1", "neighbours_Å": {"Ga#2": 1.933, "Ga#3": 2.171, "Ga#4": 2.172}, "principal_axes": [{"axis": "0.26 0.00 0.97", "force_constant_eV/Å²": 11.8, "own_wavenumber_cm⁻¹": 410, "quartiles_cm⁻¹": [380, 410, 450]}, {"axis": "0.04 1.00 -0.01", "force_constant_eV/Å²": 4.57, "own_wavenumber_cm⁻¹": 256, "quartiles_cm⁻¹": [220, 230, 260]}, {"axis": "0.97 -0.04 -0.26", "force_constant_eV/Å²": 4.0, "own_wavenumber_cm⁻¹": 239, "quartiles_cm⁻¹": [210, 230, 240]}]}], "own_wavenumber_of_F#1_along_its_stiffest_axis": {"by_method_cm⁻¹": {"r²SCAN": 410, "HSE06": 402, "PBEsol": 392, "RPBE": 403}, "methods'_range_as_%_of_their_mean": 4.6}, "bonds_by_method_Å": {"F#1–Ga#2": {"r²SCAN": 1.933, "HSE06": 1.928, "PBEsol": 1.939, "RPBE": 1.952}}, "host_crystal": {"primitive_cell_Å": ["0.0000 3.0398 0.0000", "-1.3888 0.0000 5.6410", "6.1283 -1.5199 0.0022"], "supercell_matrices": {"80 sites": [[-1, 1, -1], [2, 0, -1], [-3, -1, -1]]}}, "run_times": ["r²SCAN relaxation, force constants and local modes, in VASP, in the small cell (80 atoms): 1,069 s on 16 vCPUs (AMD EPYC).", "HSE06 relaxation and displacements, in VASP, in the small cell (80 atoms): 2,190 s on 32 vCPUs (AMD EPYC).", "PBEsol relaxation and displacements, in VASP, in the small cell (80 atoms): 454 s on 16 vCPUs (AMD EPYC).", "RPBE relaxation and displacements, in VASP, in the small cell (80 atoms): 418 s on 16 vCPUs (Intel Xeon).", "r²SCAN single point at another spin, in VASP, in the small cell (80 atoms): 204 s on 16 vCPUs (Intel Xeon)."]}